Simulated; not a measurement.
{"property": "migration barrier, by several methods", "host": "GaP", "host_structure": "zinc-blende", "defect": "interstitial Na", "charge": 1, "unpaired_electrons": 0, "definition": "The highest point of the lowest path that was found on which the guest can travel without end in at least one direction, counted from the defect's lowest form (a form is a relaxed local minimum), at a fixed charge and spin. As for diffusion in equilibrium, the path needn't pass through that form, though a guest that starts there has to get out of it first. The guest may take a host atom's site while that atom stays beside it (within 3.3 Å for the lowest form, unless the path has a lower one, and about 4.7 Å on the way, or 0.3 Å more in the larger cell). It leaves out the energy to form the defect, and any trapping at others. That path is r²SCAN's, for travel in all three dimensions. Only this charge was tried. It needn't be the stable one at a given Fermi level.", "in_every_method": "The structures are r²SCAN's, in fixed supercells on the host's r²SCAN lattice, and the other methods' values are at those. A method shares the doubts of those that it builds on. There is no zero-point, thermal or spin–orbit term, and the two functionals have no added dispersion term. The values are for supercells with no spin polarisation, and a state with opposite moments on two parts of the defect can be lower. A charged cell has a uniform background, and no correction, which would nearly cancel in a barrier.", "check_against_measurements": "The measured barriers were of guests and vacancies, mostly in silicon, all under 2.1 eV, and none of a halogen. RPA+ and CCSD(T) came no nearer than r²SCAN. The search can miss a lower form or path, which no later method would mend, and a measured barrier can include trapping or be along a harder direction.", "methods": [{"method": "r²SCAN", "program": "dft", "how": "Plane-wave PAW DFT, on the host's r²SCAN lattice, with the supercell fixed and all atoms free. Forms were relaxed from many starts and joined by climbing-image elastic bands, in r²SCAN at 420 eV, in 64 sites with 2×2×2 k-points. The search then went on from its low forms and hops in 216 sites with one mean-value k-point. In all it took 43 relaxations and 10 bands in r²SCAN. r²SCAN's barrier is from single points on the deciding structures, at 520 eV with 2×2×2 k-points. Those runs were made earlier, and aren't among the times below.", "known_error": "It missed 20 measured barriers in covalent semiconductors by 0.11 eV on average (at worst 0.75 too low).", "barrier_eV": 1.13}, {"method": "HSE06", "program": "dft", "how": "r²SCAN's value, plus the change from r²SCAN to HSE06 in self-consistent single points, in 64 sites at 520 eV with 2×2×2 k-points.", "known_error": "It missed 20 measured barriers in covalent semiconductors by 0.14 eV on average (at worst 0.76 too low).", "barrier_eV": 1.12}, {"method": "RPA+ on r²SCAN's orbitals", "program": "dft", "how": "r²SCAN's value, plus the change from r²SCAN to exact exchange with random-phase correlation and a local short-range correction, evaluated once on r²SCAN's orbitals. That is for the whole cell of 64 sites at 500 eV, without the cores' correlation, at the one k-point (½, ½, 0).", "known_error": "It missed 19 measured barriers in covalent semiconductors by 0.11 eV on average (at worst 0.78 too low). Another k-point moved its change by up to 0.24 eV in a test with a small gap, and by 0.03 or less in four others.", "barrier_eV": 1.13, "each_run_with_its_scf": ["14.2 minutes on 32 vCPUs, with 18 GiB", "17.9 minutes on 32 vCPUs, with 18 GiB"]}, {"method": "RPA+ on HSE06's orbitals", "program": "dft", "how": "HSE06's value, plus the change from HSE06 to exact exchange with random-phase correlation and a local short-range correction, evaluated once on HSE06's orbitals. That is for the whole cell of 64 sites at 500 eV, without the cores' correlation, at the one k-point (½, ½, 0).", "known_error": "It missed 20 measured barriers in covalent semiconductors by 0.11 eV on average (at worst 0.77 too low). Other k-points moved its change by up to 0.05 eV in five hops in Si and Ge.", "barrier_eV": 1.13, "each_run_with_its_scf": ["17.9 minutes on 32 vCPUs, with 23 GiB", "17.9 minutes on 32 vCPUs, with 23 GiB"]}, {"method": "CCSD(T) embedded in RPA+", "program": "dft", "how": "The value in RPA+ on HSE06's orbitals, plus the change when coupled cluster with singles, doubles and perturbative triples replaces it for a region around the defect, in the same cell and at the same k-point. It keeps about 8 to 11 virtual natural orbitals for each occupied one, with an MP2 correction for more. The rest of the crystal stays in RPA+.", "known_error": "It missed 20 measured barriers in covalent semiconductors by 0.11 eV on average (at worst 0.73 too low). A larger region or more virtual orbitals moved it by up to 0.03 eV in five simple closed-shell hops.", "why_null": "It wasn't run, since a region of whole shells, with all the nearest neighbours of the atoms that change, would have over about 48 occupied orbitals, the limit that was set for these machines' memory.", "barrier_eV": null}], "structures": {"about": "r²SCAN's places in the smaller cell, in Å, of the atoms near the change, at the minimum and then at the saddle, where like atoms are paired by nearness. The saddle needn't lie beside the minimum, so the arrows needn't show a single hop, and an atom's periodic image may be nearer to the guest than the place that is shown.", "unit_cell_ang": [[5.451, 0.0, 0.0], [0.0, 5.451, 0.0], [0.0, 0.0, 5.451]], "supercell_ang": [[0.0, 0.0, 10.902], [10.902, 0.0, 0.0], [0.0, 10.902, 0.0]], "atoms": ["Na 0.00 0.00 0.00 → 0.70 -0.70 -0.70", "P 2.75 0.00 0.00 → 2.85 0.09 0.08", "P 0.00 -2.75 0.00 → -0.08 -2.85 0.08", "P 0.00 0.00 -2.75 → -0.08 0.09 -2.85", "Ga -1.47 -1.47 -1.47 → -1.57 -1.45 -1.46", "Ga 1.47 1.47 -1.47 → 1.46 1.57 -1.46", "Ga 1.47 -1.47 1.47 → 1.46 -1.45 1.57", "Ga -1.47 1.47 1.47 → -1.34 1.34 1.34", "P -2.75 0.00 0.00 → -2.74 -0.01 -0.01", "P 0.00 0.00 2.75 → 0.01 -0.01 2.74", "P 0.00 2.75 0.00 → 0.01 2.74 -0.01"]}, "run_times": ["r²SCAN single point, in the DFT code, 2 runs (65 atoms): 19 s each on 16 vCPUs (AMD EPYC).", "HSE06 single point, in the DFT code, 2 runs (65 atoms): 102 to 115 s each on 16 vCPUs (AMD EPYC).", "RPA+ single point on r²SCAN's orbitals, in the DFT code, 2 runs (65 atoms): 852 to 1,073 s each on 32 vCPUs (AMD EPYC).", "RPA+ single point on HSE06's orbitals, in the DFT code, 2 runs (65 atoms): 1,077 to 1,078 s each on 32 vCPUs (AMD EPYC)."]}